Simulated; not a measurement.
{"title": "Ordered monolayers of R–COOH (R = 1H,1H,2H,2H-perfluorodecyl) on bare β-Mo₂N(001), with an N-rich top layer", "method": "Plane-wave PAW DFT in VASP 6.6.1, at 0 K with no vibrations. rev-vdW-DF2 relaxed the structures, and r²SCAN+rVV10, optB88-vdW and BEEF-vdW are single points on those. The three vdW-DFs use VASP's recommended PAW datasets at 500 eV, and r²SCAN+rVV10 harder ones at 600 eV. The single points have real-space projectors, a dipole correction and on a metal a finer mesh of k-points than the relaxations. Smearing is Gaussian, of 0.15 eV on a metal and otherwise 0.03, and energies are extrapolated to none. At each density, rigid molecules with extended chains were packed from random starts, the learned potential PET-MAD-S with D3 relaxed and varied the best of those, and DFT relaxed the lowest few. The free molecule is the lowest of up to four conformers, with its chain extended. A second search on the potential began from the lowest arrangements of the heads and their protons that it had found with ethyl tails.", "known_errors": "This kind of calculation missed our marks against measured monolayers, each of which was compared at its measured density, or else at the one with the lowest energy per molecule. For 33 layers the change of work function was off by 0.5 to 0.6 eV (69 to 87%, by the functional), mostly too negative, which is about as poor as guessing one value. Only 8 of those were measured from a clean face, and there rev-vdW-DF2 was off by 0.4 eV (56%). The tilts of 22 were off by 23° (109%), mostly too large. The thicknesses of 13 were off by 18%, and the densities of 18 by 19%, both mostly too small. The energies are unchecked. A second, harder search of 55 random layers found a packing over 0.1 eV lower for 3 of them, by up to 0.3 eV (16%). It moved their changes of work function, which depend strongly on the packing, by about 0.14 eV (12%) on average, and by up to 1.6 eV. Finer k-points moved 16 layers' energies by at most 0.02 eV (0.3% on average). The layer is a perfect crystal with at most three molecules in its cell, on a flat face. So small a cell can space the heads unevenly, which overstates a layer's crowding. A real layer has disordered chains, domains and pinholes, and may rebuild the face, as thiolates do on Cu, Ag and Au by binding adatoms. The search started from the stated form of the head, with acidic protons free to move, so another form may be lower. No barrier to forming the layer, or to its falling apart, was calculated. The energies leave out the entropy that a gas loses on binding, and any solvent, so they don't by themselves say which density forms. ", "face": {"name": "bare β-Mo₂N(001), with an N-rich top layer", "made": "The slab was cut from the bulk crystal, with 4 atomic layers. The lowest 2 are held at the bulk's places. A wide search with a learned potential then found this form, in which the second layer's N have moved up into the top one. In rev-vdW-DF2, in our DFT code and a larger cell, it's 1.7 eV per nm² lower than the relaxed cut. It keeps the lattice constants of r²SCAN+rVV10, and was relaxed again in each layer's own cell.", "caveat": "In r²SCAN+rVV10 this slab can have weak magnetic moments, which may be an artefact of the functional. The values here are with no spin. A layer may bind the face as it was cut so much more strongly as to undo this form, which the search didn't try."}, "molecule": {"formula": "C₁₁H₅F₁₇O₂", "smiles": "OC(=O)CCC(F)(F)C(F)(F)C(F)(F)C(F)(F)C(F)(F)C(F)(F)C(F)(F)C(F)(F)F", "R": "1H,1H,2H,2H-perfluorodecyl"}, "equation": "R–COOH → RCOO* + ½ H₂", "notation": "* marks what is on the face, and a negative energy is downhill from the clean face and the gas. A tilt is from the face's normal, and the thickness runs from the clean face's highest atom to each molecule's highest, both other than H, and is averaged over the cell's molecules. The change of work function is that of the vacuum level over the face, against that under the slab.", "layers": [{"molecules_per_nm²": 3.69, "area_per_molecule_Å²": 27.1, "molecules_in_the_cell": 2, "k_points": "5×7", "energy_of_the_equation_per_molecule_eV": {"rev-vdW-DF2": -2.77, "r²SCAN+rVV10": -3.22, "optB88-vdW": -3.39, "BEEF-vdW": -2.65}, "energy_per_area_in_rev-vdW-DF2_eV_per_nm²": -10.2, "change_of_work_function_eV": {"rev-vdW-DF2": 0.91, "r²SCAN+rVV10": 1.1, "optB88-vdW": 0.97, "BEEF-vdW": 1.1}, "work_function_of_the_clean_slab_eV": {"rev-vdW-DF2": 4.0, "r²SCAN+rVV10": 3.64, "optB88-vdW": 4.01, "BEEF-vdW": 3.96}, "tilt_of_each_tail_degrees": [31, 26], "thickness_Å": 14.9, "gauche_bonds_within_the_cell's_tails": 1, "each_molecule's_bonds_to_the_face_Å": ["O–Mo 2.10, O–Mo 2.19", "O–Mo 2.13, O–Mo 2.19"], "packings_relaxed_with_the_potential": 239, "DFT's_other_packings_above_it_eV_per_molecule": [0.08, 0.1, 0.14]}, {"molecules_per_nm²": 2.77, "area_per_molecule_Å²": 36.1, "molecules_in_the_cell": 1, "k_points": "7×7", "energy_of_the_equation_per_molecule_eV": {"rev-vdW-DF2": -2.73, "r²SCAN+rVV10": -3.12, "optB88-vdW": -3.27, "BEEF-vdW": -2.7}, "energy_per_area_in_rev-vdW-DF2_eV_per_nm²": -7.6, "change_of_work_function_eV": {"rev-vdW-DF2": 0.96, "r²SCAN+rVV10": 1.1, "optB88-vdW": 1.01, "BEEF-vdW": 1.11}, "work_function_of_the_clean_slab_eV": {"rev-vdW-DF2": 4.0, "r²SCAN+rVV10": 3.63, "optB88-vdW": 4.01, "BEEF-vdW": 3.96}, "tilt_of_each_tail_degrees": [47], "thickness_Å": 12.7, "gauche_bonds_within_the_cell's_tails": 0, "each_molecule's_bonds_to_the_face_Å": ["O–Mo 2.14, O–Mo 2.16"], "packings_relaxed_with_the_potential": 211, "DFT's_other_packings_above_it_eV_per_molecule": [0.01, 0.08]}, {"molecules_per_nm²": 2.22, "area_per_molecule_Å²": 45.1, "molecules_in_the_cell": 2, "k_points": "5×5", "energy_of_the_equation_per_molecule_eV": {"rev-vdW-DF2": -2.68, "r²SCAN+rVV10": -3.12, "optB88-vdW": -3.17, "BEEF-vdW": -2.52}, "energy_per_area_in_rev-vdW-DF2_eV_per_nm²": -5.9, "change_of_work_function_eV": {"rev-vdW-DF2": -0.19, "r²SCAN+rVV10": -0.1, "optB88-vdW": -0.15, "BEEF-vdW": -0.07}, "work_function_of_the_clean_slab_eV": {"rev-vdW-DF2": 4.0, "r²SCAN+rVV10": 3.64, "optB88-vdW": 4.01, "BEEF-vdW": 3.96}, "tilt_of_each_tail_degrees": [56, 57], "thickness_Å": 10.9, "gauche_bonds_within_the_cell's_tails": 1, "each_molecule's_bonds_to_the_face_Å": ["O–Mo 2.12, O–Mo 2.17", "O–Mo 2.14, O–Mo 2.19"], "packings_relaxed_with_the_potential": 240, "DFT's_other_packings_above_it_eV_per_molecule": [0.02, 0.06, 0.08]}], "between_the_densities": {"molecules_per_nm²_with_the_lowest_energy_per_molecule": {"rev-vdW-DF2": 3.69, "r²SCAN+rVV10": 3.69, "optB88-vdW": 3.69, "BEEF-vdW": 2.77}, "one_density_is_within_0.05_eV_of_the_lowest_in_every_method": false, "energy_of_each_added_molecule_eV": {"from 2.22 to 2.77 per nm²": {"rev-vdW-DF2": -2.9, "r²SCAN+rVV10": -3.1, "optB88-vdW": -3.7, "BEEF-vdW": -3.5}, "from 2.77 to 3.69 per nm²": {"rev-vdW-DF2": -2.9, "r²SCAN+rVV10": -3.5, "optB88-vdW": -3.7, "BEEF-vdW": -2.5}}, "note": "An added molecule's energy is a small difference between two layers, which magnifies their errors several times."}, "structure_of_one_layer": {"molecules_per_nm²": 3.69, "cell_Å": [[-3.004, 9.011, 0.0], [-6.007, 0.0, 0.0], [0.0, 0.0, 42.0]], "atoms_Å": ["Mo -6.01 3.00 1.00 held", "N -1.50 1.50 1.11 held", "Mo 0.00 0.00 1.22 held", "Mo -4.51 1.50 2.97 held", "N -3.00 0.00 3.09 held", "Mo -7.51 7.51 3.20 held", "Mo -3.02 9.00 5.08", "Mo -3.02 6.03 5.14", "Mo -7.39 7.52 6.99", "N -6.01 5.90 7.10", "Mo -4.65 7.52 7.03", "N -6.00 3.08 7.22", "Mo -3.00 0.00 1.00 held", "N -7.51 7.51 1.11 held", "Mo -6.01 6.01 1.22 held", "Mo -4.51 7.51 2.97 held", "N -3.00 6.01 3.09 held", "Mo -4.51 4.51 3.20 held", "Mo -6.00 5.98 5.07", "Mo -6.01 3.04 5.14", "Mo -4.37 4.50 7.04", "N -3.00 2.87 7.08", "Mo -7.63 4.50 6.99", "N -6.02 9.16 7.19", "Mo -3.00 6.01 1.00 held", "N -4.51 4.51 1.11 held", "Mo -3.00 3.00 1.22 held", "Mo -1.50 4.51 2.97 held", "N -6.01 3.00 3.09 held", "Mo -1.50 1.50 3.20 held", "Mo -3.02 2.97 5.06", "Mo -5.99 9.03 5.13", "Mo -1.39 1.50 6.99", "N -0.01 -0.08 7.14", "Mo -4.63 1.50 6.98", "N -3.01 6.13 7.19", "O -7.23 7.51 9.09", "C -6.12 7.48 9.72", "O -4.96 7.52 9.20", "C -6.22 7.30 11.22", "C -7.51 7.80 11.87", "C -7.53 9.29 12.11", "F -7.65 9.97 10.90", "F -6.36 9.74 12.68", "C -8.71 9.80 13.01", "F -8.86 11.14 12.80", "F -9.85 9.17 12.58", "C -8.56 9.55 14.55", "F -8.29 8.22 14.75", "F -7.52 10.28 15.03", "C -9.85 9.90 15.40", "F -10.29 11.14 15.03", "F -10.82 8.98 15.10", "C -9.62 9.90 16.95", "F -9.06 8.70 17.30", "F -8.74 10.90 17.27", "C -10.92 10.12 17.80", "F -11.49 11.30 17.43", "F -11.80 9.11 17.53", "C -10.69 10.15 19.35", "F -10.17 8.96 19.75", "F -9.81 11.14 19.66", "C -11.98 10.41 20.21", "F -12.49 11.64 19.96", "F -11.64 10.34 21.51", "F -12.93 9.49 19.96", "H -5.33 7.73 11.70", "H -6.17 6.21 11.36", "H -7.64 7.29 12.83", "H -8.37 7.55 11.23", "O -7.79 4.42 9.12", "C -8.90 4.35 9.73", "O -10.07 4.41 9.20", "C -8.79 4.14 11.23", "C -9.91 4.82 12.02", "C -9.67 4.71 13.51", "F -8.55 5.43 13.88", "F -9.44 3.40 13.85", "C -10.86 5.25 14.37", "F -11.08 6.55 13.99", "F -11.97 4.52 14.03", "C -10.67 5.21 15.92", "F -10.20 3.98 16.27", "F -9.73 6.15 16.25", "C -11.98 5.49 16.75", "F -12.51 6.67 16.32", "F -12.87 4.49 16.49", "C -11.75 5.57 18.30", "F -11.18 4.40 18.71", "F -10.89 6.59 18.57", "C -13.06 5.79 19.14", "F -13.60 6.99 18.79", "F -13.95 4.80 18.85", "C -12.84 5.80 20.70", "F -12.39 4.57 21.09", "F -11.90 6.74 21.02", "C -14.11 6.12 21.55", "F -14.53 7.38 21.33", "F -13.79 5.98 22.85", "F -15.12 5.27 21.26", "H -7.80 4.49 11.55", "H -8.81 3.05 11.40", "H -10.88 4.35 11.77", "H -9.97 5.89 11.76"]}, "run_times": ["rev-vdW-DF2 relaxation of a molecule in VASP, with the learned potential PET-MAD-S choosing the steps, 2 runs (35 atoms): 858 to 1,319 s each on 32 vCPUs (AMD EPYC).", "single points of a molecule in VASP, in rev-vdW-DF2, optB88-vdW, BEEF-vdW (35 atoms): 770 s on 32 vCPUs (Intel Xeon).", "single points of a molecule in VASP, in r²SCAN+rVV10 (35 atoms): 726 s on 32 vCPUs (AMD EPYC).", "rev-vdW-DF2 relaxation of a molecule in VASP, with the learned potential PET-MAD-S choosing the steps (2 atoms): 160 s on 8 vCPUs (AMD EPYC).", "single points of a molecule in VASP, in rev-vdW-DF2, optB88-vdW, BEEF-vdW (2 atoms): 206 s on 8 vCPUs (AMD EPYC).", "single points of a molecule in VASP, in r²SCAN+rVV10 (2 atoms): 183 s on 8 vCPUs (AMD EPYC).", "search over packings with the learned potential PET-MAD-S and D3, 12 runs (56 to 128 atoms): 578 to 1,940 s each on 32 vCPUs (AMD EPYC, Intel Xeon).", "rev-vdW-DF2 relaxation in VASP, with the learned potential PET-MAD-S choosing the steps, 13 runs (58 to 128 atoms): 3,052 to 18,002 s each on 32 vCPUs (AMD EPYC, Intel Xeon).", "rev-vdW-DF2 relaxation in VASP, with the learned potential PET-MAD-S choosing the steps, 3 runs (24 to 36 atoms): 1,240 to 2,293 s each on 16 vCPUs (AMD EPYC, Intel Xeon).", "single points in VASP, in rev-vdW-DF2, optB88-vdW, BEEF-vdW, 6 runs (58 to 128 atoms): 2,444 to 14,016 s each on 32 vCPUs (AMD EPYC).", "single points in VASP, in r²SCAN+rVV10, 5 runs (24 to 104 atoms): 2,616 to 13,042 s each on 32 vCPUs (AMD EPYC, Intel Xeon).", "single points in VASP, in rev-vdW-DF2, with spin, 3 runs (58 to 128 atoms): 1,354 to 5,605 s each on 32 vCPUs (AMD EPYC, Intel Xeon).", "rev-vdW-DF2 relaxation in VASP, with ASE's BFGS choosing the steps (36 atoms): 3,790 s on 16 vCPUs (AMD EPYC).", "single points in VASP, in rev-vdW-DF2, optB88-vdW, BEEF-vdW, 2 runs (24 to 36 atoms): 2,092 to 4,713 s each on 16 vCPUs (Intel Xeon).", "search over packings with the learned potential PET-MAD-S and D3, 6 runs (34 to 58 atoms): 199 to 500 s each on 16 vCPUs (AMD EPYC, Intel Xeon).", "single points in VASP, with no result as it ran out of memory: 3,984 s on 32 vCPUs (Intel Xeon).", "single points in VASP, in r²SCAN+rVV10 (128 atoms): 16,086 s on 60 vCPUs (AMD EPYC).", "rev-vdW-DF2 relaxation in VASP, with ASE's BFGS choosing the steps (60 atoms): 17,820 s on 32 vCPUs (AMD EPYC)."]}